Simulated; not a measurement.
{"formula": "Fr2KTlBr6", "space_group": "Fm-3m", "property": "band gap", "method": {"name": "HSE06, without phonons or spin–orbit coupling, but for the values that name the coupling", "program": "dft", "known_error": "In our tests on 150 semiconductors to which it gave 1 to 4 eV, HSE06 missed the measured gap by 0.3 eV on average, and was up to about 1 eV too narrow in ionic ones."}, "notes": ["The change that spin–orbit coupling makes to the gap is from HSE06 made self-consistent with it.", "In our tests on 16 gaps under 4 eV, HSE06 with the coupling was 0.2 eV narrower than measured on average, and it can be 1 eV narrower in an ionic crystal.", "The remaining notes are on the crystal's structure and ground state.", "Nearly all the compounds of Fr from which the hull is built are copies of like elements' compounds, so a missing competing phase is likelier than usual."], "structure": {"cell": {"a": 11.584}, "sites": [["Fr", "8c", 0.25, 0.25, 0.25], ["K", "4a", 0, 0, 0], ["Tl", "4b", 0.5, 0.5, 0.5], ["Br", "24e", 0.264, 0, 0]], "relaxed_in": "r²SCAN+rVV10", "starting_structure": "a guess, made by putting other elements into another crystal's structure, with its cell estimated from like compounds, by learned potentials and a fit to DFT's volumes"}, "values": {"band_gap_eV": 2.58, "gap_type": "direct", "valence_top_at": "Γ", "conduction_bottom_at": "Γ", "least_direct_gap_eV": 2.58, "band_gap_with_spin_orbit_eV": 2.48, "least_direct_gap_with_spin_orbit_eV": 2.48}, "ground_state": {"method": "r²SCAN+rVV10", "program": "dft", "energy_above_hull_meV_per_atom": 21, "band_gap_eV": 1.89, "band_gap_with_spin_orbit_eV": 1.81, "magnetic_order": "none"}, "run_times": {"this_property": ["HSE06 single point with band energies (10 atoms, 3×3×3 k-mesh, bands at 3 k-points): 15 s on 16 vCPUs (Intel Xeon).", "HSE06 single point (10 atoms, 2×2×2 k-mesh): 8 s on 16 vCPUs (Intel Xeon).", "HSE06+SOC single point (10 atoms, 2×2×2 k-mesh): 75 s on 32 vCPUs (Intel Xeon).", "Together these used 46 vCPU-minutes."]}}